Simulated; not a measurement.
{"material": "P-4m2 Si₃Ge(112) [diamond structure (110)] on Ia-3 Sc₂O₃(110)", "family": "junctions of semiconductors and insulators", "design": {"substrate": "Sc2O3", "film": "Si3Ge", "fit": 1}, "method": "One abrupt interface between two stoichiometric slabs in vacuum, at 0 K, with the film strained to the substrate. Indices are on the axes of each space group's standard setting. Each crystal was relaxed beforehand in r²SCAN+rVV10 in VASP. The learned potential PET-MAD ranked its faces and endings, and with D3 chose the arrangement, and but for magnetic metals and some other magnets set the film's thinning and inner displacements and each slab's far face, which DFT holds as they are. r²SCAN+rVV10 in our DFT code (PAW, 480 eV, dipole correction) relaxed up to 6 Å on each side of the interface, and the same atoms of each slab alone, for up to three pairs of endings. The values are those of the pair with the highest work of separation less the cost of its two cuts, which is the potential's less what the bare slabs gain in DFT. Band edges are those of the unstrained bulk crystals in HSE06, plus any spin–orbit shift from r²SCAN in VASP, lined up by the atoms' potentials in each slab's middle, and followed to the interface along any field there.", "check_against_measurements": {"summary": "The valence offsets were compared with published measurements on 103 pairs, whatever face was measured, and the conduction offsets on 40, many of them derived from measured gaps. They were 0.91 and 0.93 eV off (root mean square). Half of the valence offsets were within 0.38 eV, but 19 missed by over 1 eV, and the worst by 3.9 eV. Sorted afterwards, those with a face that is said to be made neutral by a partly filled plane, or with a warning of a field, did no better than predicting no change, and those with a gap of over 6 eV were about 1.2 eV off. The work and the dipole are unchecked. About a fifth of the library was added after this comparison: most of its magnets, ordered alloys and semimetals, every crystal of over 24 atoms, and those with Pr, Nd or a noble gas.", "properties": {"valence offset": {"bar": "missed, with a mean error in a change of 0.92 eV, against a bar of 0.35 and 1.76 for predicting no change", "least_change_taken_as_resolved": "0.95 eV"}, "conduction offset": {"bar": "missed, with a mean error in a change of 0.70 eV, against a bar of 0.35 and 1.42 for predicting no change", "least_change_taken_as_resolved": "0.95 eV"}}}, "warnings": ["Only those faces of Sc₂O₃ that have small cells were tried, so it may have one of lower energy.", "Si₃Ge is a small ordered cell, which stands for a crystal whose mixed atoms are usually disordered. Its gap and band edges may differ from a random one's by a few tenths of an eV.", "Nothing tests how far the two crystals would react in time, or whether this interface could be grown. Other faces, endings or oxygen contents can give very different values."], "substrate": {"formula": "Sc2O3", "space_group": "Ia-3", "lattice_lengths_A": [9.841, 9.841, 9.841], "face": "(110)", "cells_in_the_ending": 1, "outer_planes_before_relaxing": "ScO₃, Sc₃O₂ at 0.4 Å, O at 0.6 Å, Sc₃O₃ at 2.0 Å", "on_the_relaxed_bare_face": "each element's outermost atom lies at a depth of 0.0 Å for O and 0.3 Å for Sc", "hse06_gap_eV": 5.69, "r2scan_rvv10_gap_without_spin_orbit_coupling_eV": 4.42, "spin_orbit_coupling_included": false, "bare_ionisation_energy_eV": 6.65, "bare_electron_affinity_eV": 0.97}, "film": {"formula": "Si3Ge", "space_group": "P-4m2", "lattice_lengths_A": [3.868, 3.868, 5.496], "face": "(112)", "cells_in_the_ending": 1, "outer_planes_before_relaxing": "Si₃Ge, Si₃Ge at 2.0 Å", "on_the_relaxed_bare_face": "each element's outermost atom lies at a depth of 0.0 Å for Ge and 0.2 Å for Si", "note": "The lattice lengths are the unstrained crystal's, and the bare levels the strained film's.", "hse06_gap_eV": 0.82, "r2scan_rvv10_gap_without_spin_orbit_coupling_eV": 0.47, "spin_orbit_coupling_included": true, "bare_ionisation_energy_eV": 5.45, "bare_electron_affinity_eV": 4.63}, "fit": "3 cells of Si₃Ge(112) on 2 of Sc₂O₃(110), with [20-1] along [001], in 137.0 Å² and 396 atoms; the film is strained by +3.9% and +3.6% in the plane and −1.8% along its normal", "values": {"valence_offset_eV": 3.47, "conduction_offset_eV": -1.4, "work_of_separation_J_per_m2": 1.11, "shortest_distance_across_A": 1.69, "interface_dipole_eV": 2.26, "alignment": "straddling (type I), with the lower conduction edge in Si₃Ge and the higher valence edge in Si₃Ge"}, "standard_errors": {}, "definitions": {"valence_offset_eV": "The film's valence edge less the substrate's.", "conduction_offset_eV": "The film's conduction edge less the substrate's.", "work_of_separation_J_per_m2": "The energy to part the interface into two relaxed slabs, with the film still strained.", "shortest_distance_across_A": "The shortest distance between an atom of the substrate and one of the film.", "interface_dipole_eV": "How far joining raises the film's levels against the substrate's, from where a common vacuum level puts them."}, "search": ["the learned potential PET-MAD, with D3's dispersion, relaxed 64 placings of 2 pairs of endings, and has a work of separation of 1.22 J/m² for this one", "Sc₂O₃ ends, before relaxing and in one cell of its face, in ScO₃, Sc₃O₂ at 0.4 Å, O at 0.6 Å, Sc₃O₃ at 2.0 Å", "Si₃Ge ends, before relaxing and in one cell of its face, in Si₃Ge, Si₃Ge at 2.0 Å", "Si₃Ge's indices are on its ordered cell's axes, and its (112) is the (110) face of its parent diamond structure", "the far face of Si₃Ge, away from the interface, is capped with hydrogen, which the count of atoms includes"], "other_endings": ["in the same DFT with Sc₂O₃ ending in Sc₃O₃, ScO₃ at 0.4 Å, ScO₃ at 1.8 Å, Sc₃O₂ at 2.1 Å, which ranks 0.14 J/m² behind: valence offset +3.00 eV, conduction offset −1.86 eV, dipole +1.95 eV and work of separation 0.97 J/m², with a bare ionisation energy of 6.50 eV for Sc₂O₃ and Si–O nearest across (its joined cell's furthest atom, of Si, moved 0.75 Å)"], "bonding": "shortest distance across 1.69 Å (Si–O, the film's atom first); contacts within 1.17 times their covalent radii and 0.7 Å of both atoms' shortest: Si–O 2.9 per nm² at 1.69–1.73 Å, Si–Sc 2.9 per nm² at 2.67–3.20 Å, Ge–Sc 2.9 per nm² at 2.79–3.11 Å", "structure": {"cell_A": [[5.682, 8.035, 0.0], [-11.364, 8.035, 0.0], [0.0, 0.0, 57.6]], "symbols": "Sc O O O Sc Sc O O O Sc O Sc O O Sc Sc O Sc O O Sc O O O Sc Sc O O O Sc O Sc O O Sc Sc O Sc O O Sc O O O Sc Sc O O O Sc O Sc O O Sc Sc O Sc O O Sc O O O Sc Sc O O O Sc O Sc O O Sc Sc O Sc O O Sc O O O Sc Sc O O O Sc O Sc O O Sc Sc O Sc O O Sc O O O Sc Sc O O O Sc O Sc O O Sc Sc O Sc O O Sc O O O Sc Sc O O O Sc O Sc O O Sc Sc O Sc O O Sc O O O Sc Sc O O O Sc O Sc O O Sc Sc O Sc O O Sc O O O Sc Sc O O O Sc O Sc O O Sc Sc O Sc O O Sc O O O Sc Sc O O O Sc O Sc O O Sc Sc O Sc O O Sc O O O Sc Sc O O O Sc O Sc O O Sc Sc O Sc O O Sc O O O Sc Sc O O O Sc O Sc O O Sc Sc O Sc O O Si Ge Si Si Si Ge Si Si Si Ge Si Si Si Ge Si Si Si Ge Si Si Si Ge Si Si Si Ge Si Si Si Ge Si Si Si Ge Si Si Si Ge Si Si Si Ge Si Si Si Ge Si Si H H H H Si Ge Si Si Si Ge Si Si Si Ge Si Si Si Ge Si Si Si Ge Si Si Si Ge Si Si Si Ge Si Si Si Ge Si Si Si Ge Si Si Si Ge Si Si Si Ge Si Si Si Ge Si Si H H H H Si Ge Si Si Si Ge Si Si Si Ge Si Si Si Ge Si Si Si Ge Si Si Si Ge Si Si Si Ge Si Si Si Ge Si Si Si Ge Si Si Si Ge Si Si Si Ge Si Si Si Ge Si Si H H H H", "substrate_atoms": 240, "positions_from_the_learned_potential_A": [[-6.74, 10.98, 7.08], [0.31, 6.83, 6.96], [0.88, 1.27, 6.96], [-6.11, 9.03, 7.05], [-4.04, 9.32, 7.26], [1.64, 5.37, 7.24], [4.83, 7.36, 7.32], [-4.84, 11.33, 7.27], [-7.8, 12.74, 7.12], [-1.62, 7.32, 7.41], [0.82, 4.05, 8.44], [-7.28, 8.19, 8.46], [-7.83, 10.31, 8.6], [-4.99, 13.75, 8.75], [1.43, 2.04, 8.76], [-7.04, 14.06, 8.7], [2.2, 6.37, 8.87], [-1.22, 3.91, 9.06], [-3.48, 9.86, 9.13], [-9.35, 8.08, 9.12], [1.65, 4.88, 10.33], [4.86, 7.3, 10.38], [-6.51, 8.75, 10.36], [-7.59, 12.83, 10.45], [-7.3, 10.77, 10.57], [-1.64, 6.75, 10.55], [-5.27, 11.19, 10.63], [1.9, 2.85, 10.71], [-0.4, 5.02, 10.71], [-4.48, 9.17, 10.8], [-0.67, 7.93, 11.94], [4.06, 6.17, 12.02], [1.9, 5.99, 12.02], [-0.41, 2.16, 12.19], [-1.42, 4.02, 12.27], [-7.1, 8.04, 12.27], [-5.27, 13.92, 12.34], [-9.74, 9.9, 12.51], [-7.58, 10.08, 12.51], [-5.01, 8.14, 12.59], [-1.22, 6.89, 13.76], [-5.27, 11.06, 13.84], [-7.58, 13.25, 13.85], [-0.41, 4.89, 13.92], [1.62, 5.31, 14.01], [-4.06, 9.33, 14.01], [1.9, 3.25, 14.1], [0.82, 7.31, 14.16], [-10.55, 8.76, 14.17], [-7.31, 11.19, 14.25], [3.66, 8.03, 15.42], [-4.46, 12.2, 15.5], [-2.17, 6.26, 15.5], [-7.85, 9.71, 15.67], [4.26, 6.03, 15.75], [1.42, 2.01, 15.75], [-0.67, 2.34, 15.82], [1.62, 7.89, 15.99], [2.17, 5.8, 15.99], [-6.5, 12.06, 16.07], [-4.06, 8.9, 17.24], [2.02, 3.29, 17.32], [-0.82, 4.74, 17.33], [-10.43, 8.8, 17.4], [-1.62, 6.74, 17.48], [-7.31, 10.76, 17.48], [0.41, 7.17, 17.58], [4.74, 6.84, 17.64], [-6.09, 9.03, 17.65], [1.22, 5.17, 17.73], [-6.35, 11.95, 18.9], [1.22, 2.15, 18.98], [-3.78, 10.0, 18.98], [2.43, 6.17, 19.15], [-7.1, 8.04, 19.22], [-1.42, 4.02, 19.22], [-8.11, 9.9, 19.3], [-6.9, 13.92, 19.47], [-1.9, 6.07, 19.47], [0.67, 4.12, 19.55], [-6.9, 10.91, 20.72], [0.41, 7.04, 20.8], [-10.43, 9.24, 20.81], [-6.09, 8.9, 20.87], [-4.06, 9.33, 20.96], [1.62, 5.31, 20.96], [4.74, 7.27, 21.05], [-4.86, 11.33, 21.12], [-7.7, 12.78, 21.13], [-1.62, 7.17, 21.21], [0.73, 4.07, 22.39], [-7.33, 8.16, 22.42], [-7.88, 10.23, 22.42], [-5.02, 13.73, 22.64], [1.4, 1.99, 22.68], [4.26, 6.03, 22.66], [2.19, 6.39, 22.73], [-1.25, 3.89, 22.92], [-3.47, 9.77, 22.93], [-9.36, 8.02, 23.01], [1.62, 4.93, 24.14], [4.8, 7.29, 24.35], [-6.42, 8.71, 24.24], [-7.61, 12.8, 24.25], [-7.3, 10.78, 24.36], [-1.56, 6.88, 24.43], [-5.24, 11.15, 24.46], [1.86, 2.89, 24.5], [-0.5, 5.12, 24.7], [-4.42, 9.2, 24.57], [-0.68, 8.04, 25.87], [4.04, 6.04, 25.85], [1.96, 6.2, 25.63], [-0.38, 2.21, 26.04], [-1.32, 3.96, 26.09], [1.37, 7.94, 26.24], [-5.38, 13.6, 26.12], [-9.71, 9.89, 26.22], [-7.65, 10.09, 26.17], [-5.49, 7.89, 27.1], [-3.9, 2.94, 7.08], [-8.21, 6.83, 6.96], [-1.96, 9.31, 6.96], [2.41, 9.03, 7.05], [-1.2, 1.28, 7.26], [-6.88, 5.37, 7.24], [-3.7, 7.36, 7.32], [-2.0, 3.29, 7.27], [-4.96, 4.7, 7.12], [-10.14, 7.32, 7.41], [-2.02, 12.08, 8.44], [1.24, 8.19, 8.46], [0.69, 10.31, 8.6], [-2.15, 5.71, 8.75], [-1.41, 10.08, 8.76], [-4.2, 6.02, 8.7], [-6.32, 6.37, 8.87], [-4.06, 11.95, 9.06], [-0.64, 1.82, 9.13], [-0.83, 8.08, 9.12], [-6.88, 4.88, 10.33], [-3.66, 7.3, 10.38], [2.01, 8.75, 10.36], [-4.75, 4.79, 10.45], [1.22, 10.77, 10.57], [-4.48, 14.79, 10.55], [-2.43, 3.16, 10.63], [-0.94, 10.89, 10.71], [-3.24, 13.06, 10.71], [4.05, 9.17, 10.8], [-9.19, 7.93, 11.94], [-4.46, 6.17, 12.02], [-6.62, 5.99, 12.02], [-3.25, 10.19, 12.19], [-4.26, 12.05, 12.27], [1.42, 8.04, 12.27], [-2.43, 5.88, 12.34], [-1.22, 9.9, 12.51], [0.94, 10.08, 12.51], [3.51, 8.14, 12.59], [-9.74, 6.89, 13.76], [-2.43, 3.02, 13.84], [-4.74, 5.22, 13.85], [-3.25, 12.92, 13.92], [-6.9, 5.31, 14.01], [-1.22, 1.29, 14.01], [-0.94, 11.28, 14.1], [-7.7, 7.31, 14.16], [-2.02, 8.76, 14.17], [-4.46, 3.16, 14.25], [-4.86, 8.03, 15.42], [-1.62, 4.16, 15.5], [-5.01, 14.29, 15.5], [0.67, 9.71, 15.67], [-4.26, 6.03, 15.75], [-1.42, 10.04, 15.75], [-3.51, 10.37, 15.82], [-6.9, 7.89, 15.99], [-6.35, 5.8, 15.99], [-3.66, 4.02, 16.07], [-1.22, 0.86, 17.24], [-0.82, 11.33, 17.32], [-3.66, 12.78, 17.33], [-1.9, 8.8, 17.4], [-4.46, 14.78, 17.48], [1.22, 10.76, 17.48], [-8.11, 7.17, 17.58], [-3.78, 6.84, 17.64], [2.43, 9.03, 17.65], [-7.31, 5.17, 17.73], [-3.51, 3.92, 18.9], [-1.62, 10.19, 18.98], [-0.94, 1.97, 18.98], [-6.09, 6.17, 19.15], [1.42, 8.04, 19.22], [-4.26, 12.05, 19.22], [0.41, 9.9, 19.3], [-4.06, 5.88, 19.47], [-4.74, 14.1, 19.47], [-2.17, 12.15, 19.55], [-4.06, 2.87, 20.72], [-8.11, 7.04, 20.8], [-1.9, 9.24, 20.81], [2.43, 8.9, 20.87], [-1.22, 1.29, 20.96], [-6.9, 5.31, 20.96], [-3.78, 7.27, 21.05], [-2.02, 3.29, 21.12], [-4.86, 4.74, 21.13], [-10.15, 7.17, 21.21], [-2.01, 12.02, 22.38], [1.27, 8.18, 22.45], [0.73, 10.28, 22.51], [-2.19, 5.75, 22.68], [-1.38, 10.06, 22.65], [-4.28, 6.0, 22.68], [-6.34, 6.34, 22.74], [-4.05, 11.94, 22.9], [-0.71, 1.78, 22.98], [-0.79, 8.05, 23.02], [-1.22, 12.92, 24.17], [-3.64, 7.25, 24.57], [2.03, 8.82, 24.46], [-4.75, 4.79, 24.36], [1.25, 10.78, 24.49], [-4.52, 14.71, 24.52], [-2.42, 3.16, 24.57], [-0.86, 10.83, 24.62], [-3.25, 12.98, 24.61], [-1.56, 1.15, 24.77], [-9.34, 8.02, 25.74], [-4.7, 6.19, 25.94], [-6.67, 6.13, 25.7], [-3.26, 10.04, 25.93], [-4.28, 11.96, 26.06], [-7.32, 8.06, 25.95], [-3.06, 5.25, 26.84], [-1.34, 9.88, 26.29], [1.01, 10.16, 26.8], [3.68, 8.01, 26.87], [-3.67, 6.33, 49.36], [-2.17, 8.23, 49.34], [-5.99, 6.88, 49.33], [0.18, 7.63, 49.33], [-6.5, 8.3, 47.51], [-3.14, 4.9, 47.51], [0.65, 6.23, 47.49], [-2.66, 9.63, 47.48], [0.13, 7.61, 45.62], [-5.98, 6.9, 45.61], [-2.2, 8.25, 45.59], [-3.6, 6.28, 45.58], [-2.71, 9.62, 43.71], [0.65, 6.23, 43.71], [-3.15, 4.9, 43.69], [-6.44, 8.27, 43.68], [-3.65, 6.27, 41.81], [-2.18, 8.24, 41.8], [-5.99, 6.91, 41.79], [0.19, 7.6, 41.78], [-6.48, 8.29, 39.91], [-3.12, 4.9, 39.9], [0.65, 6.24, 39.89], [-2.64, 9.62, 39.88], [0.16, 7.62, 38.01], [-5.95, 6.91, 38.0], [-2.18, 8.26, 37.98], [-3.58, 6.27, 37.97], [-2.68, 9.63, 36.1], [0.69, 6.24, 36.1], [-3.12, 4.91, 36.08], [-6.41, 8.28, 36.07], [-3.61, 6.29, 34.2], [-2.15, 8.26, 34.19], [-5.95, 6.92, 34.18], [0.23, 7.62, 34.17], [-6.42, 8.28, 32.3], [-3.09, 4.89, 32.26], [0.68, 6.24, 32.3], [-2.61, 9.64, 32.22], [0.2, 7.57, 30.41], [-5.88, 6.94, 30.35], [-2.11, 8.14, 30.39], [-3.55, 6.22, 30.28], [-2.72, 9.97, 29.1], [-1.31, 11.78, 28.35], [-3.01, 4.72, 28.46], [-6.05, 8.51, 28.55], [-3.41, 5.58, 50.63], [-2.42, 9.01, 50.64], [-6.27, 7.6, 50.61], [0.45, 6.9, 50.6], [-5.56, 11.69, 49.36], [-4.06, 13.58, 49.34], [-7.88, 12.24, 49.33], [-1.72, 12.99, 49.33], [2.97, 5.62, 47.51], [-5.03, 10.26, 47.51], [-1.25, 11.59, 47.49], [-4.55, 14.99, 47.48], [-1.76, 12.96, 45.62], [-7.87, 12.26, 45.61], [-4.1, 13.61, 45.59], [-5.5, 11.63, 45.58], [-4.6, 14.98, 43.71], [-1.24, 11.59, 43.71], [-5.05, 10.26, 43.69], [3.03, 5.59, 43.68], [-5.54, 11.63, 41.81], [-4.08, 13.6, 41.8], [-7.88, 12.27, 41.79], [-1.7, 12.96, 41.78], [2.99, 5.61, 39.91], [-5.01, 10.26, 39.9], [-1.24, 11.6, 39.89], [-4.53, 14.97, 39.88], [-1.74, 12.98, 38.01], [-7.85, 12.27, 38.0], [-4.07, 13.61, 37.98], [-5.47, 11.63, 37.97], [-4.57, 14.99, 36.1], [-1.21, 11.6, 36.1], [-5.01, 10.27, 36.08], [3.06, 5.6, 36.07], [-5.51, 11.64, 34.2], [-4.04, 13.61, 34.19], [-7.84, 12.28, 34.18], [-1.66, 12.97, 34.17], [3.0, 5.63, 32.34], [-4.98, 10.26, 32.32], [-1.22, 11.64, 32.23], [-4.52, 15.03, 32.27], [-1.73, 13.04, 30.34], [-7.83, 12.28, 30.47], [-4.08, 13.64, 30.4], [-5.48, 11.72, 30.5], [-4.72, 15.29, 28.86], [-8.67, 8.9, 28.65], [-4.91, 10.58, 28.58], [3.06, 5.47, 28.51], [-5.3, 10.94, 50.63], [-4.32, 14.37, 50.64], [3.2, 4.92, 50.61], [-1.45, 12.25, 50.6], [3.91, 9.01, 49.36], [-0.27, 2.87, 49.34], [1.59, 9.56, 49.33], [-9.29, 10.31, 49.33], [1.08, 10.98, 47.51], [4.44, 7.58, 47.51], [-8.82, 8.91, 47.49], [-0.77, 4.28, 47.48], [-9.34, 10.29, 45.62], [1.6, 9.58, 45.61], [-0.31, 2.9, 45.59], [3.97, 8.95, 45.58], [-0.82, 4.26, 43.71], [-8.82, 8.91, 43.71], [4.42, 7.58, 43.69], [1.13, 10.95, 43.68], [3.93, 8.95, 41.81], [-0.29, 2.89, 41.8], [1.59, 9.59, 41.79], [-9.28, 10.28, 41.78], [1.09, 10.96, 39.91], [4.46, 7.58, 39.9], [-8.82, 8.92, 39.89], [-0.74, 4.26, 39.88], [-9.31, 10.3, 38.01], [1.62, 9.59, 38.0], [-0.29, 2.9, 37.98], [4.0, 8.95, 37.97], [-0.78, 4.27, 36.1], [-8.78, 8.92, 36.1], [4.46, 7.59, 36.08], [1.17, 10.96, 36.07], [3.96, 8.96, 34.2], [-0.25, 2.9, 34.19], [1.63, 9.6, 34.18], [-9.24, 10.3, 34.17], [1.11, 10.96, 32.25], [4.45, 7.61, 32.24], [-8.75, 8.91, 32.33], [-0.71, 4.25, 32.27], [-9.23, 10.28, 30.49], [1.57, 9.58, 30.3], [-0.2, 2.83, 30.42], [3.96, 8.99, 30.28], [-0.66, 4.32, 28.72], [0.74, 6.25, 28.49], [4.24, 7.55, 28.4], [1.02, 10.92, 28.33], [4.17, 8.26, 50.63], [-0.53, 3.66, 50.64], [1.31, 10.28, 50.61], [-9.02, 9.57, 50.6]], "relaxed_positions_A": [[-6.74, 10.98, 7.08], [0.31, 6.83, 6.96], [0.88, 1.27, 6.96], [-6.11, 9.03, 7.05], [-4.04, 9.32, 7.26], [1.64, 5.37, 7.24], [4.83, 7.36, 7.32], [-4.84, 11.33, 7.27], [-7.8, 12.74, 7.12], [-1.62, 7.32, 7.41], [0.82, 4.05, 8.44], [-7.28, 8.19, 8.46], [-7.83, 10.31, 8.6], [-4.99, 13.75, 8.75], [1.43, 2.04, 8.76], [-7.04, 14.06, 8.7], [2.2, 6.37, 8.87], [-1.22, 3.91, 9.06], [-3.48, 9.86, 9.13], [-9.35, 8.08, 9.12], [1.65, 4.88, 10.33], [4.86, 7.3, 10.38], [-6.51, 8.75, 10.36], [-7.59, 12.83, 10.45], [-7.3, 10.77, 10.57], [-1.64, 6.75, 10.55], [-5.27, 11.19, 10.63], [1.9, 2.85, 10.71], [-0.4, 5.02, 10.71], [-4.48, 9.17, 10.8], [-0.67, 7.93, 11.94], [4.06, 6.17, 12.02], [1.9, 5.99, 12.02], [-0.41, 2.16, 12.19], [-1.42, 4.02, 12.27], [-7.1, 8.04, 12.27], [-5.27, 13.92, 12.34], [-9.74, 9.9, 12.51], [-7.58, 10.08, 12.51], [-5.01, 8.14, 12.59], [-1.22, 6.89, 13.76], [-5.27, 11.06, 13.84], [-7.58, 13.25, 13.85], [-0.41, 4.89, 13.92], [1.62, 5.31, 14.01], [-4.06, 9.33, 14.01], [1.9, 3.25, 14.1], [0.82, 7.31, 14.16], [-10.55, 8.76, 14.17], [-7.31, 11.19, 14.25], [3.66, 8.03, 15.42], [-4.46, 12.2, 15.5], [-2.17, 6.26, 15.5], [-7.85, 9.71, 15.67], [4.26, 6.03, 15.75], [1.42, 2.01, 15.75], [-0.67, 2.34, 15.82], [1.62, 7.89, 15.99], [2.17, 5.8, 15.99], [-6.5, 12.06, 16.07], [-4.06, 8.9, 17.24], [2.02, 3.29, 17.32], [-0.82, 4.74, 17.33], [-10.43, 8.8, 17.4], [-1.62, 6.74, 17.48], [-7.31, 10.76, 17.48], [0.41, 7.17, 17.58], [4.74, 6.84, 17.64], [-6.09, 9.03, 17.65], [1.22, 5.17, 17.73], [-6.35, 11.95, 18.9], [1.22, 2.15, 18.98], [-3.78, 10.0, 18.98], [2.43, 6.17, 19.15], [-7.1, 8.04, 19.22], [-1.42, 4.02, 19.22], [-8.11, 9.9, 19.3], [-6.9, 13.92, 19.47], [-1.9, 6.07, 19.47], [0.67, 4.12, 19.55], [-6.9, 10.91, 20.72], [0.41, 7.04, 20.8], [-10.43, 9.24, 20.81], [-6.09, 8.9, 20.87], [-4.06, 9.33, 20.96], [1.62, 5.31, 20.96], [4.74, 7.27, 21.05], [-4.86, 11.33, 21.12], [-7.7, 12.78, 21.13], [-1.62, 7.17, 21.21], [0.74, 4.06, 22.37], [-7.33, 8.17, 22.43], [-7.88, 10.23, 22.41], [-5.02, 13.72, 22.63], [1.4, 1.99, 22.7], [4.26, 6.03, 22.69], [2.19, 6.39, 22.71], [-1.24, 3.88, 22.93], [-3.48, 9.77, 22.93], [-9.36, 8.02, 23.0], [1.63, 4.93, 24.15], [4.81, 7.29, 24.33], [-6.43, 8.72, 24.23], [-7.6, 12.8, 24.25], [-7.31, 10.78, 24.38], [-1.57, 6.86, 24.45], [-5.23, 11.16, 24.49], [1.88, 2.89, 24.5], [-0.49, 5.1, 24.66], [-4.43, 9.21, 24.6], [-0.68, 8.06, 25.81], [4.03, 6.03, 25.89], [1.97, 6.24, 25.58], [-0.37, 2.17, 25.94], [-1.31, 3.93, 26.07], [1.35, 7.93, 26.27], [-5.37, 13.6, 26.11], [-9.72, 9.89, 26.26], [-7.65, 10.07, 26.17], [-5.49, 7.9, 27.1], [-3.9, 2.94, 7.08], [-8.21, 6.83, 6.96], [-1.96, 9.31, 6.96], [2.41, 9.03, 7.05], [-1.2, 1.28, 7.26], [-6.88, 5.37, 7.24], [-3.7, 7.36, 7.32], [-2.0, 3.29, 7.27], [-4.96, 4.7, 7.12], [-10.14, 7.32, 7.41], [-2.02, 12.08, 8.44], [1.24, 8.19, 8.46], [0.69, 10.31, 8.6], [-2.15, 5.71, 8.75], [-1.41, 10.08, 8.76], [-4.2, 6.02, 8.7], [-6.32, 6.37, 8.87], [-4.06, 11.95, 9.06], [-0.64, 1.82, 9.13], [-0.83, 8.08, 9.12], [-6.88, 4.88, 10.33], [-3.66, 7.3, 10.38], [2.01, 8.75, 10.36], [-4.75, 4.79, 10.45], [1.22, 10.77, 10.57], [-4.48, 14.79, 10.55], [-2.43, 3.16, 10.63], [-0.94, 10.89, 10.71], [-3.24, 13.06, 10.71], [4.05, 9.17, 10.8], [-9.19, 7.93, 11.94], [-4.46, 6.17, 12.02], [-6.62, 5.99, 12.02], [-3.25, 10.19, 12.19], [-4.26, 12.05, 12.27], [1.42, 8.04, 12.27], [-2.43, 5.88, 12.34], [-1.22, 9.9, 12.51], [0.94, 10.08, 12.51], [3.51, 8.14, 12.59], [-9.74, 6.89, 13.76], [-2.43, 3.02, 13.84], [-4.74, 5.22, 13.85], [-3.25, 12.92, 13.92], [-6.9, 5.31, 14.01], [-1.22, 1.29, 14.01], [-0.94, 11.28, 14.1], [-7.7, 7.31, 14.16], [-2.02, 8.76, 14.17], [-4.46, 3.16, 14.25], [-4.86, 8.03, 15.42], [-1.62, 4.16, 15.5], [-5.01, 14.29, 15.5], [0.67, 9.71, 15.67], [-4.26, 6.03, 15.75], [-1.42, 10.04, 15.75], [-3.51, 10.37, 15.82], [-6.9, 7.89, 15.99], [-6.35, 5.8, 15.99], [-3.66, 4.02, 16.07], [-1.22, 0.86, 17.24], [-0.82, 11.33, 17.32], [-3.66, 12.78, 17.33], [-1.9, 8.8, 17.4], [-4.46, 14.78, 17.48], [1.22, 10.76, 17.48], [-8.11, 7.17, 17.58], [-3.78, 6.84, 17.64], [2.43, 9.03, 17.65], [-7.31, 5.17, 17.73], [-3.51, 3.92, 18.9], [-1.62, 10.19, 18.98], [-0.94, 1.97, 18.98], [-6.09, 6.17, 19.15], [1.42, 8.04, 19.22], [-4.26, 12.05, 19.22], [0.41, 9.9, 19.3], [-4.06, 5.88, 19.47], [-4.74, 14.1, 19.47], [-2.17, 12.15, 19.55], [-4.06, 2.87, 20.72], [-8.11, 7.04, 20.8], [-1.9, 9.24, 20.81], [2.43, 8.9, 20.87], [-1.22, 1.29, 20.96], [-6.9, 5.31, 20.96], [-3.78, 7.27, 21.05], [-2.02, 3.29, 21.12], [-4.86, 4.74, 21.13], [-10.15, 7.17, 21.21], [-2.01, 12.02, 22.36], [1.26, 8.19, 22.49], [0.71, 10.28, 22.49], [-2.19, 5.75, 22.67], [-1.38, 10.06, 22.67], [-4.28, 6.0, 22.71], [-6.34, 6.34, 22.73], [-4.05, 11.93, 22.93], [-0.71, 1.77, 22.95], [-0.8, 8.04, 23.02], [-1.21, 12.91, 24.18], [-3.66, 7.25, 24.55], [2.01, 8.82, 24.42], [-4.75, 4.79, 24.36], [1.25, 10.77, 24.5], [-4.53, 14.71, 24.53], [-2.43, 3.15, 24.53], [-0.87, 10.82, 24.61], [-3.24, 12.99, 24.6], [-1.58, 1.12, 24.74], [-9.34, 8.02, 25.7], [-4.69, 6.19, 25.97], [-6.65, 6.14, 25.67], [-3.23, 10.05, 25.93], [-4.25, 11.97, 26.1], [-7.32, 8.05, 25.98], [-3.0, 5.28, 26.8], [-1.32, 9.87, 26.31], [0.99, 10.17, 26.78], [3.66, 8.02, 26.87], [-3.65, 6.37, 49.35], [-2.15, 8.26, 49.34], [-5.97, 6.92, 49.32], [0.19, 7.67, 49.32], [-6.48, 8.33, 47.51], [-3.12, 4.94, 47.5], [0.66, 6.27, 47.48], [-2.64, 9.67, 47.47], [0.15, 7.65, 45.61], [-5.96, 6.94, 45.6], [-2.19, 8.29, 45.59], [-3.59, 6.31, 45.57], [-2.7, 9.66, 43.71], [0.67, 6.27, 43.7], [-3.14, 4.94, 43.69], [-6.43, 8.31, 43.68], [-3.63, 6.31, 41.81], [-2.17, 8.28, 41.8], [-5.97, 6.95, 41.78], [0.21, 7.64, 41.77], [-6.47, 8.32, 39.9], [-3.1, 4.94, 39.9], [0.67, 6.28, 39.88], [-2.62, 9.65, 39.87], [0.17, 7.66, 38.0], [-5.94, 6.95, 37.99], [-2.17, 8.29, 37.98], [-3.56, 6.31, 37.97], [-2.66, 9.67, 36.1], [0.7, 6.28, 36.09], [-3.1, 4.95, 36.08], [-6.39, 8.32, 36.07], [-3.6, 6.32, 34.2], [-2.13, 8.29, 34.19], [-5.94, 6.96, 34.17], [0.24, 7.65, 34.16], [-6.42, 8.31, 32.29], [-3.06, 4.92, 32.26], [0.7, 6.28, 32.32], [-2.61, 9.7, 32.19], [0.25, 7.6, 30.43], [-5.85, 6.96, 30.36], [-2.07, 8.12, 30.34], [-3.54, 6.21, 30.26], [-2.75, 9.99, 29.17], [-1.32, 11.79, 28.37], [-2.93, 4.72, 28.42], [-6.06, 8.52, 28.57], [-3.39, 5.62, 50.62], [-2.41, 9.05, 50.64], [-6.26, 7.64, 50.6], [0.46, 6.93, 50.6], [-5.55, 11.72, 49.35], [-4.05, 13.62, 49.34], [-7.87, 12.28, 49.32], [-1.7, 13.03, 49.32], [2.99, 5.66, 47.51], [-5.01, 10.3, 47.5], [-1.23, 11.63, 47.48], [-4.54, 15.03, 47.47], [-1.75, 13.0, 45.61], [-7.86, 12.3, 45.6], [-4.08, 13.65, 45.59], [-5.48, 11.67, 45.57], [-4.59, 15.01, 43.71], [-1.23, 11.63, 43.7], [-5.03, 10.29, 43.69], [3.04, 5.63, 43.68], [-5.53, 11.67, 41.81], [-4.06, 13.64, 41.8], [-7.87, 12.31, 41.78], [-1.69, 13.0, 41.77], [3.0, 5.64, 39.9], [-5.0, 10.29, 39.9], [-1.23, 11.64, 39.88], [-4.52, 15.01, 39.87], [-1.72, 13.01, 38.0], [-7.83, 12.31, 37.99], [-4.06, 13.65, 37.98], [-5.46, 11.67, 37.97], [-4.56, 15.03, 36.1], [-1.19, 11.64, 36.09], [-5.0, 10.31, 36.08], [3.08, 5.64, 36.07], [-5.49, 11.68, 34.2], [-4.03, 13.65, 34.19], [-7.83, 12.32, 34.17], [-1.65, 13.01, 34.16], [3.02, 5.66, 32.32], [-4.98, 10.29, 32.32], [-1.19, 11.68, 32.23], [-4.52, 15.08, 32.26], [-1.71, 13.08, 30.36], [-7.83, 12.32, 30.44], [-4.06, 13.62, 30.4], [-5.49, 11.73, 30.51], [-4.71, 15.32, 28.93], [-8.67, 8.9, 28.64], [-4.94, 10.59, 28.58], [3.03, 5.49, 28.48], [-5.29, 10.97, 50.62], [-4.3, 14.41, 50.64], [3.21, 4.96, 50.6], [-1.43, 12.29, 50.6], [3.92, 9.04, 49.35], [-0.26, 2.91, 49.34], [1.6, 9.6, 49.32], [-9.28, 10.35, 49.32], [1.09, 11.01, 47.51], [4.46, 7.62, 47.5], [-8.81, 8.95, 47.48], [-0.75, 4.31, 47.47], [-9.32, 10.32, 45.61], [1.61, 9.62, 45.6], [-0.29, 2.93, 45.59], [3.99, 8.99, 45.57], [-0.8, 4.3, 43.71], [-8.8, 8.95, 43.7], [4.44, 7.62, 43.69], [1.15, 10.99, 43.68], [3.94, 8.99, 41.81], [-0.27, 2.92, 41.8], [1.6, 9.63, 41.78], [-9.26, 10.32, 41.77], [1.11, 11.0, 39.9], [4.47, 7.61, 39.9], [-8.8, 8.96, 39.88], [-0.73, 4.3, 39.87], [-9.3, 10.34, 38.0], [1.64, 9.63, 37.99], [-0.27, 2.94, 37.98], [4.01, 8.99, 37.97], [-0.77, 4.31, 36.1], [-8.77, 8.96, 36.09], [4.47, 7.63, 36.08], [1.18, 11.0, 36.07], [3.98, 9.0, 34.2], [-0.24, 2.94, 34.19], [1.64, 9.64, 34.17], [-9.23, 10.33, 34.16], [1.14, 11.01, 32.25], [4.45, 7.65, 32.22], [-8.75, 8.96, 32.3], [-0.69, 4.29, 32.27], [-9.24, 10.33, 30.47], [1.57, 9.64, 30.29], [-0.21, 2.91, 30.41], [3.95, 9.07, 30.28], [-0.56, 4.3, 28.6], [0.73, 6.34, 28.48], [4.2, 7.58, 28.44], [1.04, 10.97, 28.31], [4.18, 8.3, 50.62], [-0.51, 3.69, 50.64], [1.32, 10.32, 50.6], [-9.01, 9.61, 50.6]], "largest_force_eV_per_A": 0.035}, "run_times": ["structure search with the learned potential PET-MAD and D3 (396 atoms): 1,086 s on 16 vCPUs (Intel Xeon).", "r²SCAN+rVV10 potentials and edges of a bulk crystal in our DFT code, 2 runs (4 to 40 atoms): 4 to 10 s each on 16 vCPUs (AMD EPYC, Intel Xeon).", "HSE06 band edges of a bulk crystal in our DFT code (40 atoms): 41 s on 60 vCPUs (AMD EPYC).", "HSE06 band edges of a bulk crystal in our DFT code (4 atoms): 7 s on 16 vCPUs (AMD EPYC).", "r²SCAN+rVV10 relaxation of a slab in our DFT code, 2 runs (396 atoms): 1,063 to 1,497 s each on 60 vCPUs (Intel Xeon).", "r²SCAN+rVV10 single point of a slab in our DFT code, 2 runs (396 atoms): 252 to 423 s each on 60 vCPUs (Intel Xeon).", "r²SCAN+rVV10 relaxation of a slab in our DFT code, 3 runs (156 to 240 atoms): 347 to 631 s each on 16 vCPUs (Intel Xeon).", "r²SCAN+rVV10 single point of a slab in our DFT code, 3 runs (156 to 240 atoms): 82 to 500 s each on 16 vCPUs (Intel Xeon)."]}